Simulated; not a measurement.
{"formula": "Y2CuAl7", "space_group": "P4mm", "property": "orbital make-up of the electronic states", "method": {"name": "r²SCAN, with Löwdin's projections of the states", "program": "our DFT code", "known_error": "In our tests on 61 crystals, our DFT code and VASP agreed within 0.05 eV on a centre and 1 point on a share nine times in ten, but another choice of orbitals often changes a share by 10 to 60% of itself, and typically moves a centre by 0.1 eV, or by 0.3 for an early metal's d and 0.7 for a metal's p."}, "notes": ["Our DFT code projects the states on free atoms' orbitals, made orthogonal by Löwdin's method, and our own script averages over energy, so counts and shares are approximate.", "A shell's centre is the mean energy of the middle 80% of its filled states, over all its element's atoms, and its marks are the means around their 10% and 90% points. Its count includes its share of the bonds, so a formally empty shell has one too.", "Energies are from the Fermi level, and states are counted down to −12 eV, or −17 for Y 4d and Al 3p. A shell may have gaps between its marks, so its centre is a mean and needn't be a level. Weight in a distant band can pull a mark far out, and the centre too.", "Densities of states are of both spins, and are converged to about 5%, except beside narrow peaks and in dips. Those at the Fermi level are averaged over about 0.1 eV, so beside a steep edge they take in its tail.", "The rest of the states lies in shells that aren't named, such as most elements' outer s, or in no orbital, as between the atoms. Most metals' empty p shells aren't projected on, so their neighbours' counts and shares take in part of that weight.", "The d shell of Y is wide enough to take in part of the neighbours' states, so its weight in the filled states and at the Fermi level can be too high."], "structure": {"cell": {"a": 4.139, "c": 11.018}, "sites": [["Y", "1a", 0, 0, 0], ["Y", "1b", 0.5, 0.5, 0.4981], ["Cu", "1a", 0, 0, 0.3822], ["Al", "1a", 0, 0, 0.5933], ["Al", "1b", 0.5, 0.5, 0.1136], ["Al", "1b", 0.5, 0.5, 0.8888], ["Al", "2c", 0.5, 0, 0.264], ["Al", "2c", 0.5, 0, 0.7428]], "relaxed_in": "r²SCAN", "starting_structure": "a guess, made by putting other elements into another crystal's structure, and relaxing or resizing it with learned potentials"}, "values": {"filled_shells": {"Y 4d": {"electrons_per_atom": 2.2, "centre_eV": -2.54, "lower_mark_eV": -6.3, "upper_mark_eV": -0.6}, "Cu 3d": {"electrons_per_atom": 9.7, "centre_eV": -4.23, "lower_mark_eV": -4.8, "upper_mark_eV": -3.4}, "Al 3p": {"electrons_per_atom": 2.3, "centre_eV": -3.78, "lower_mark_eV": -7.8, "upper_mark_eV": -1.2}}, "states_at_the_fermi_level_per_eV_per_atom": 0.34, "mean_states_per_eV_per_atom_in_ranges_from_the_fermi_level": {"−1.5 to 0 eV": 0.28, "−0.3 to 0 eV": 0.24, "0 to 0.3 eV": 0.45, "0 to 1.5 eV": 0.53}, "shares_at_the_fermi_level_percent": {"Al 3p": 38, "Y 4d": 33, "Cu 3d": 1, "the rest": 28}, "states_at_the_fermi_level_per_eV_per_atom_of_its_element": {"Y 4d": 0.56, "Cu 3d": 0.048, "Al 3p": 0.18}}, "ground_state": {"method": "r²SCAN", "program": "our DFT code", "energy_above_hull_meV_per_atom": 58, "magnetic_order": "none"}, "notes_on_the_results": {"notes": ["Within 1.5 eV of the Fermi level the density of states, per eV and atom and averaged over about 0.1 eV, is highest (0.65) at +1.05 eV. Within 1.5 eV of the Fermi level it is lowest (0.19) at −0.65 eV."]}, "run_times": {"this_property": ["Our DFT code, r²SCAN single point with density of states (10 atoms, 324 k-points, 1,536-point k-mesh for the density of states): 18 s on 16 vCPUs (AMD EPYC)."]}}